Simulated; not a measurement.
{"formula": "Sr2GeTe2S2", "space_group": "P2_1/m", "property": "Seebeck coefficient against doping and temperature", "of": {"carriers": "electrons"}, "method": {"name": "Boltzmann equation at a constant relaxation time, on HSE06's bands with spin–orbit coupling, as our own script fitted them to its levels and r²SCAN's", "program": "The DFT code and BoltzTraP2 26.3.1", "known_error": "In our tests on 16 doped crystals with gaps under 1 eV in r²SCAN, it missed 66 measured coefficients by 20 μV/K in the median, and nine in ten by under 70. Our checks add no k-points between the lines that a note describes, so a value can occasionally be off by several times what they show, above all where many bands cross near an edge, as in a supercell."}, "notes": ["Each mass is that of one parabolic band with as many electrons and the same conductivity or Seebeck coefficient.", "The values without an axis are for grains of all orientations side by side. In so low a symmetry the axes are the conductivity's principal ones, which are found anew at each doping and temperature.", "While one sign of carrier conducts, the coefficient depends on how the relaxation time changes with energy, and not on its length. The second set of values has scattering in proportion to the density of states, which in doped crystals missed measurements by more, nearly always falling short, and sometimes had the wrong sign.", "Doping only moves the Fermi level in the static crystal's bands, which is crude at 10²¹ per cm³. Phonon drag and polarons are left out, and whether the crystal can be so doped or so heated isn't calculated.", "The remaining notes are on the crystal's structure and ground state.", "Without spin–orbit coupling, a narrow gap in r²SCAN+rVV10 of a compound of Sb, Te, Hg or Tl can be too wide as well as too narrow."], "caution": "Some of these results are doubtful; see the notes after them.", "values": {"net_doping_per_cm3": [1e+18, 1e+19, 1e+20, 1e+21], "seebeck_coefficient_microvolt_per_K": {"300 K": [-412, -221, -74, -32], "600 K": [-505, -310, -135, -59], "900 K": [-556, -369, -186, -81]}, "seebeck_coefficient_with_scattering_by_density_of_states_microvolt_per_K": {"300 K": [-366, -178, -44, 8], "600 K": [-452, -257, -87, 2], "900 K": [-493, -305, -122, -12]}, "seebeck_coefficient_by_axis_microvolt_per_K": {"best conducting": {"300 K": [-412, -221, -74, -35], "600 K": [-506, -310, -136, -63], "900 K": [-564, -371, -189, -87]}, "second": {"300 K": [-412, -221, -75, -23], "600 K": [-506, -310, -136, -38], "900 K": [-524, -366, -182, -53]}, "third": {"300 K": [-412, -221, -72, -16], "600 K": [-500, -304, -126, -27], "900 K": [-528, -352, -164, -38]}}, "conductivity_over_relaxation_time_1e18_per_ohm_m_s": {"300 K": [0.085, 0.85, 7.9, 55], "600 K": [0.081, 0.8, 7.6, 54], "900 K": [0.077, 0.75, 7.2, 53]}, "conductivity_over_relaxation_time_by_axis_1e18_per_ohm_m_s": {"best conducting": {"300 K": [0.2, 2.0, 19, 140], "600 K": [0.19, 1.9, 18, 140], "900 K": [0.18, 1.8, 17, 140]}, "second": {"300 K": [0.031, 0.31, 2.9, 19], "600 K": [0.03, 0.29, 2.8, 18], "900 K": [0.029, 0.27, 2.6, 17]}, "third": {"300 K": [0.021, 0.21, 2.0, 7.7], "600 K": [0.02, 0.2, 1.8, 7.7], "900 K": [0.018, 0.18, 1.6, 7.4]}}, "undoped_seebeck_coefficient_microvolt_per_K": {"600 K": -240, "900 K": -214}, "undoped_seebeck_coefficient_with_scattering_by_density_of_states_microvolt_per_K": {"600 K": -208, "900 K": -200}, "undoped_seebeck_coefficient_by_axis_microvolt_per_K": {"best conducting": {"600 K": -701, "900 K": -535}, "second": {"600 K": 498, "900 K": 335}, "third": {"600 K": 195, "900 K": 125}}, "undoped_conductivity_over_relaxation_time_1e18_per_ohm_m_s": {"600 K": 0.00027, "900 K": 0.012}, "undoped_conductivity_over_relaxation_time_by_axis_1e18_per_ohm_m_s": {"best conducting": {"600 K": 0.00047, "900 K": 0.022}, "second": {"600 K": 0.00024, "900 K": 0.01}, "third": {"600 K": 0.0001, "900 K": 0.0043}}, "undoped_carriers_of_each_sign_per_cm3": {"600 K": 2100000000000000.0, "900 K": 1e+17}, "fermi_level_above_the_conduction_band_bottom_eV": {"300 K": [-0.06, 0.01, 0.14, 0.49], "600 K": [-0.17, -0.05, 0.12, 0.48], "900 K": [-0.31, -0.13, 0.08, 0.46]}, "conductivity_mass_in_electron_masses": {"300 K": [0.33, 0.33, 0.35, 0.51], "600 K": [0.35, 0.35, 0.37, 0.52], "900 K": [0.37, 0.37, 0.39, 0.53]}, "seebeck_mass_in_electron_masses": {"300 K": [0.53, 0.53, 0.55, 1.1], "600 K": [0.55, 0.55, 0.57, 1.0], "900 K": [0.58, 0.58, 0.61, 0.94]}, "highest_power_factor_over_relaxation_time_1e10_W_per_m_K2_s": {"300 K": 5.8, "600 K": 19, "900 K": 35}, "doping_at_that_power_factor_per_cm3": {"300 K": 1e+21, "600 K": 1e+21, "900 K": 1e+21}, "seebeck_coefficient_at_that_power_factor_microvolt_per_K": {"300 K": -32, "600 K": -59, "900 K": -81}, "with_a_coefficient_of_at_least_100_microvolt_per_K": {"highest_power_factor_over_relaxation_time_1e10_W_per_m_K2_s": {"300 K": 5.0, "600 K": 14, "900 K": 31}, "doping_at_that_power_factor_per_cm3": {"300 K": 3e+19, "600 K": 1e+20, "900 K": 5e+20}, "seebeck_coefficient_at_that_power_factor_microvolt_per_K": {"300 K": -132, "600 K": -128, "900 K": -101}}, "gap_of_these_bands_eV": 0.99}, "structure": {"cell": {"a": 7.213, "b": 6.843, "c": 8.517, "beta": 106.97}, "sites": [["Sr", "2e", 0.2187, 0.25, 0.0581], ["Sr", "2e", 0.19, 0.25, 0.5451], ["Ge", "2e", 0.7713, 0.25, 0.1885], ["Te", "2e", 0.6071, 0.25, 0.417], ["Te", "2e", 0.5932, 0.25, 0.882], ["S", "4f", 0.0176, 0.5025, 0.7599]], "relaxed_in": "r²SCAN+rVV10", "starting_structure": "a guess, made by putting other elements into a known structure and scaling its cell"}, "ground_state": {"method": "r²SCAN+rVV10", "program": "dft", "energy_above_hull_meV_per_atom": 17, "magnetic_order": "none"}, "notes_on_the_results": {"notes": ["The bands are r²SCAN's, corrected by a fit to HSE06's own levels at 36 k-points. Near the edges the fit misses a point that is left out of it by about 1 meV, on average.", "The bands have a gap of 0.99 eV, against a gap of 0.61 eV in r²SCAN with spin–orbit coupling. HSE06 was made self-consistent on a thin k-mesh, which can widen a narrow gap by about 0.05 eV.", "Within 0.3 eV of their bottom, the conduction bands have minima at the zone-boundary point k = (0.5, 0, 0) (one valley). Here k is in the reciprocal axes of the conventional cell. Valleys with a barrier of under 15 meV between them count as one. Where two bands cross, the interpolation can make the crossing look like a valley.", "The sums count the calculated bands' states within 1.2 eV of the band edges, with BoltzTraP2's limit on the Fermi function's argument (fd._FD_XMAX) set to 60. For the second set, our script finds the mean squared velocity at each energy in bins of 0.005 meV, on up to eight randomly shifted k-meshes.", "BoltzTraP2 interpolated the bands from 1,994 k-points that symmetry leaves distinct, and misses further points near the edges by about 1 meV. The crystal's lattice planes lie up to 8.1 Å apart, so each k-point near a band edge was put on a line of 12 across the zone, at right angles to those planes. As a check, the sums were repeated with lines of half as many, and with a Fourier series that is smoother from one line to the next, each time with other random shifts. That changes the given tables of Seebeck coefficients and conductivities by 2% or less, with a coefficient's size taken as at least 86 μV/K and at most 500.", "The undoped values hang on the gap, and the coefficient above all on the assumption that electrons and holes have the same relaxation time. At 600 K they hold only for a perfect crystal, since a real one's defects can outnumber so few carriers. At 300 K so few carriers cross the gap that they aren't given.", "The highest power factor is sought among the dopings of 10¹⁷ to 10²¹ per cm³ that give the coefficient the carriers' own sign, and leave the Fermi level within 0.5 eV of the gap. At 300, 600 and 900 K it is still rising at one of those limits. At 300, 600 and 900 K its coefficient is under 100 μV/K in size, so the carriers' own conduction of heat would leave a poor thermoelectric."]}, "run_times": {"this_property": ["r²SCAN single point, 2 runs (14 atoms): 15 s (24 k-points) and 28 s (96 k-points) on 4 vCPUs (AMD EPYC).", "r²SCAN single point with band energies, 2 runs (14 atoms, 60 k-points): 9 s (bands at 35 k-points) and 29 s (bands at 130 k-points) on 16 vCPUs (AMD EPYC).", "r²SCAN+SOC single point with band energies, 8 runs (14 atoms, 48 k-points): from 13 s (bands at 6 k-points) to 98 s (bands at 97 k-points) on 16 vCPUs, summing to 6.7 min.", "Gaussian-process model of a hybrid's correction to the bands, 3 runs: 1 s each on 4 vCPUs (Intel Xeon), summing to 3 s.", "HSE06+SOC single point with band energies, 3 runs (14 atoms, 12 k-points, light settings): from 85 s to 2.5 min (both of those: bands at 9 k-points) on 32 vCPUs (Intel Xeon), summing to 6.2 min.", "r²SCAN+SOC single point with band energies, 16 runs (14 atoms, 48 k-points): from 72 s (bands at 98 k-points) to 5.5 min (bands at 99 k-points) on 16 vCPUs (Intel Xeon), summing to 37 min.", "BoltzTraP2, band interpolation and Boltzmann transport, 3 runs (14 atoms, 6 bands): from 31 s to 78 s (both of those: 1,994 irreducible k-points) on 4 vCPUs (AMD EPYC), summing to 2.8 min.", "BoltzTraP2, band interpolation and search for valleys (14 atoms, 6 bands, 429 irreducible k-points): 12 s on 4 vCPUs (AMD EPYC).", "Together these used 15 vCPU-hours."]}}